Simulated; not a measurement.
{"property": "local vibrational modes of a defect", "host": "diamond", "formula": "C", "defect": "N on a site of C paired with a vacancy of C", "symbol": "N_C–v_C", "charge": "-2", "space_group_of_the_host": "Fd-3m", "series": ["Local modes of N on a site of C paired with another defect, in diamond", "Local modes of N_C–v_C in diamond, by charge", "Local modes of N_C–v_C(-2) across hosts"], "method": "Every value is calculated by DFT, and not measured, in the plane-wave PAW program VASP 6.6.1, and is in the meta-GGA r²SCAN unless it's under another method's name. The cell has 96 sites, on the lattice of r²SCAN in our DFT code, with one mean-value k-point, a cutoff of 500 eV and the PAW files C_GW_new and N_GW_new. Its charge has a uniform background, and its forces no correction for that. Each run began with a rough one in PBEsol, from neutral atoms, whose mismatch in charge can set off a BRMIX warning there. The form and spin that it starts from were the lowest at this charge in HSE06, in a search of many sites, shapes and spins in our DFT code, on an earlier build, in which this charge is stable for some Fermi levels. That leaves out states whose carrier spreads into the host's bands. Such a search misses a lower form in about 4% of cases. r²SCAN relaxed that start, and moved the light atom (N#1) by ±0.02 Å along three axes. The other force constants began as the perfect supercell's in r²SCAN, with guessed springs for new bonds. Those that a local mode needs were then calculated, by further moves along it, until at least 95% of it lay along calculated moves. That analysis is by our own code. To compare methods, the screened hybrid HSE06 and the GGAs PBEsol and RPBE were each set to relax the defect in that cell, and to move one light atom there along its stiffest axis. All keep that one lattice. Each method's own would change its values. There is no dispersion term, spin–orbit coupling, temperature or zero-point expansion of the lattice.", "lab_check": "For modes of heavier atoms, r²SCAN passed a check against 45 measured lines in semiconductors, with none in an oxide. It found no mode for one. Its harmonic values of the rest were 2.0% off on average and 9% at worst, and its changes between defects in one host were 8% off, with the right sign in 269 of the 270 that were over 3%. HSE06 was about 2% off, and PBEsol and RPBE 3 to 4% too low. Over both H and heavier atoms, 45 isotope shifts were 4.6% off. Most of the measured lines were read in abstracts, reviews and tables, and no mode in a gap of the host's bands was among them.", "known_error": "In 95 defects in oxides, nitrides and other crystals with wide gaps, a cell of about twice this size changed local modes by 0.5% on average and 2.6% at most, but for one that relaxed otherwise. A 2×2×2 k-mesh changed those of about 120 defects by 0.2% on average and 3% at most. Harder PAW files at 950 eV changed 115 defects' modes by 0.5% on average and 7% at most. Moving every atom changed three defects' by at most 0.2%. A mode near a band's edge can count as local in one cell and not in another, and one can be missed if it's weakly localised, above all in a gap, or if it lies mostly on a displaced neighbour. Under 1,000 cm⁻¹ HSE06's values, which come from its forces, are now and then rough. ", "definitions": "A local mode here lies outside the perfect crystal's phonon bands (over 1% above their top, or in a gap and 2.5% clear of them), and has at least 30% of its kinetic energy on the light atoms and their neighbours. The defect's other atoms may have modes of their own, which are given apart, and only where they were calculated and lie over 2% above the bands. The point group is that of the atoms within about 3 Å of the defect, to 0.05 Å. Modes that it makes degenerate are given as one, at their mean, since the cell's shape and its k-points can split them, and can lower the point group too. Wavenumbers are harmonic unless they're called anharmonic, and are for each element's commonest isotope. Whether a mode shows in infrared absorption or Raman scattering isn't calculated. A light atom's force constants and own wavenumbers are with every other atom held, along its three principal axes, and aren't lines of a spectrum. Its quartiles are those of the wavenumbers among which its kinetic energy along that axis is shared once all atoms move. Inside the host's bands these are rough, since they rest mostly on the perfect crystal's force constants, and are no sharp lines. A small v is a vacancy.", "notes": ["Its unpaired electrons lie otherwise than in the search."], "structure_in_r²SCAN": {"shape": "One N lies on a 4-fold site of C, with 3 C at 1.47 Å. A 4-fold site of C is empty, 1.67 Å from the N.", "point_group": "within 0.15 Å of C3v", "atoms_Å": {"N#1": "0.000 0.000 0.000", "C#2": "0.802 -0.810 -0.927", "C#3": "0.807 0.923 0.809", "C#4": "-0.931 -0.810 0.806", "C#5": "-1.940 0.021 -1.887", "C#6": "-1.918 1.900 -0.042"}, "largest_force_left_eV/Å": 0.003}, "electrons_in_r²SCAN": {"net_spin_μB": 1, "moments_in_the_atoms'_spheres_μB": {"C#5": 0.16, "C#6": 0.36}, "least_gap_within_one_spin_at_the_k_point_eV": 0.4, "energies_of_other_net_spins_above_it_unrelaxed_eV": {"3 μB": 1.88}}, "top_of_the_host's_phonon_bands_in_r²SCAN": "1349 cm⁻¹, from the force constants of a perfect cell of 216 sites.", "local_modes": "In r²SCAN none was found about N#1, whose motion is shared among the host's own modes, or only weakly localised.", "light_atoms_in_r²SCAN": [{"atom": "N#1", "neighbours_Å": {"C#2": 1.469, "C#3": 1.469, "C#4": 1.474}, "principal_axes": [{"axis": "-0.36 -0.81 -0.46", "force_constant_eV/Å²": 45.9, "own_wavenumber_cm⁻¹": 945, "quartiles_cm⁻¹": [680, 980, 1150]}, {"axis": "0.75 0.04 -0.66", "force_constant_eV/Å²": 45.6, "own_wavenumber_cm⁻¹": 941, "quartiles_cm⁻¹": [670, 950, 1130]}, {"axis": "0.55 -0.59 0.59", "force_constant_eV/Å²": 22.3, "own_wavenumber_cm⁻¹": 658, "quartiles_cm⁻¹": [520, 610, 700]}]}], "own_wavenumber_of_N#1_along_its_stiffest_axis": {"by_method_cm⁻¹": {"r²SCAN": 945, "HSE06": 971, "PBEsol": 938, "RPBE": 934}, "methods'_range_as_%_of_their_mean": 3.9}, "bonds_by_method_Å": {"mean from N#1 to C#2, C#3 and C#4": {"r²SCAN": 1.471, "HSE06": 1.467, "PBEsol": 1.469, "RPBE": 1.474}}, "host_crystal": {"primitive_cell_Å": ["0.0000 1.7799 -1.7799", "-1.7799 -1.7799 0.0000", "0.0000 1.7799 1.7799"], "supercell_matrices": {"96 sites": [[2, 4, 4], [0, 4, 1], [-2, 0, 3]]}}, "run_times": ["r²SCAN relaxation, force constants and local modes, in VASP, in the small cell (95 atoms): 1,675 s on 16 vCPUs (Intel Xeon).", "HSE06 relaxation and displacements, in VASP, in the small cell (95 atoms): 833 s on 32 vCPUs (AMD EPYC).", "PBEsol relaxation and displacements, in VASP, in the small cell (95 atoms): 471 s on 16 vCPUs (AMD EPYC).", "RPBE relaxation and displacements, in VASP, in the small cell (95 atoms): 361 s on 16 vCPUs (Intel Xeon).", "r²SCAN single point at another spin, in VASP, in the small cell (95 atoms): 131 s on 16 vCPUs (AMD EPYC)."]}